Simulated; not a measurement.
{"series": "Core-level shifts of the host's atoms around a guest on a site of Ge next to Si on a site of Ge in rutile GeO₂", "what_changes": "the guest and the charge, and with them at times the shape or the kind of site", "about": "These values are gathered from the members' own records, and the series may have further members that aren't given here. A pair of members is compared in the methods that have both. The methods disagree on it if two put it in opposite orders, each by more than any stated margin, and it's otherwise too close to tell if one is within that margin. Signs are counted likewise. A percentage is null where the mean size is within the margin. Agreement between methods doesn't show that they're right.", "quantities": [{"quantity": "the O 1s shift of any O that is bonded to H, or else of the defect's own O, or else of the one whose bonds it changes most, or if our count of bonds finds none, of the one within 5.5 Å that has the largest initial-state shift, against its own site in the perfect crystal (or, if it's on none, the mean of the sites), in eV", "methods_and_checks": ["Each is a ΔSCF shift in VASP, with a whole core hole, on r²SCAN's structure in a cell of 144 sites, and is positive for a higher binding energy. A small v is a vacancy. This method missed its lab check: r²SCAN's shifts of hosts' atoms were a mean 56% off those measured for the same bonds at surfaces, at interfaces and in films, mostly too large at charged defects and too small at neutral ones, and its shifts of guests were 89% off. That of Si–H in silicon had the wrong sign, and no metal's line was checked."], "members": [{"member": "Al_Ge–Si_Ge(-1)", "note": "The O is on or near a site of its own, 1.8 Å from the nearest part of the defect, and has 1 Si at 1.76 Å, 1 Ge at 1.88 Å and 1 Al at 1.89 Å.", "r²SCAN": -0.62, "HSE06": -0.66, "PBEsol": -0.6}, {"member": "As_Ge–Si_Ge(+1)", "note": "The O is on or near a site of its own, 1.8 Å from the nearest part of the defect, and has 1 As at 1.84 Å, 1 Ge at 1.92 Å and 1 Si at 1.93 Å.", "r²SCAN": 0.67, "HSE06": 0.67, "PBEsol": 0.63}, {"member": "As_Ge–Si_Ge(-1)", "note": "The O is on or near a site of its own, 1.7 Å from the nearest part of the defect, and has 1 Si at 1.74 Å, 1 Ge at 1.88 Å and 1 As at 2.05 Å.", "r²SCAN": -1.05, "HSE06": -1.13, "PBEsol": -0.94}, {"member": "Ga_Ge–Si_Ge(-1)", "note": "The O is on or near a site of its own, 1.8 Å from the nearest part of the defect, and has 1 Si at 1.75 Å, 1 Ge at 1.87 Å and 1 Ga at 1.95 Å.", "r²SCAN": -0.7, "HSE06": -0.72, "PBEsol": -0.66}, {"member": "Sb_Ge–Si_Ge(+1)", "note": "The O is on or near a site of its own, 1.8 Å from the nearest part of the defect, and has 1 Si at 1.81 Å, 1 Ge at 1.96 Å and 1 Sb at 1.96 Å.", "r²SCAN": 0.71, "HSE06": 0.7, "PBEsol": 0.67}, {"member": "Si_Ge–Si_Ge(0)", "note": "The O is on or near a site of its own, 1.8 Å from the nearest part of the defect, and has 2 Si at 1.81 to 1.88 Å and 1 Ge at 1.90 Å.", "r²SCAN": 0.04, "HSE06": 0.02, "PBEsol": 0.05}], "agreement": {"margin": 0.1, "all methods": {"on_each_member's_sign": {"agree": 5, "disagree": 0, "too_close_to_tell": 1}, "on_each_pair's_order": {"agree": 13, "disagree": 0, "too_close_to_tell": 2}}, "HSE06 against r²SCAN": {"on_each_member's_sign": {"agree": 5, "disagree": 0, "too_close_to_tell": 1}, "on_each_pair's_order": {"agree": 13, "disagree": 0, "too_close_to_tell": 2}, "mean_difference": -0.0283, "mean_absolute_difference_as_percent_of_the_mean_size": 4.5, "mean_absolute_difference_in_changes_between_members_as_percent_of_their_mean_size": 3.6}, "PBEsol against r²SCAN": {"on_each_member's_sign": {"agree": 5, "disagree": 0, "too_close_to_tell": 1}, "on_each_pair's_order": {"agree": 13, "disagree": 0, "too_close_to_tell": 2}, "mean_difference": 0.0167, "mean_absolute_difference_as_percent_of_the_mean_size": 6.9, "mean_absolute_difference_in_changes_between_members_as_percent_of_their_mean_size": 7.4}}}]}